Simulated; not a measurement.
{"material": "F-43m ZrCoBi(110) on F-43m TiPtSn(110)", "family": "junctions of semiconductors and insulators", "design": {"substrate": "TiPtSn", "film": "ZrCoBi", "fit": 1}, "method": "One abrupt interface between two stoichiometric slabs in vacuum, at 0 K, with the film strained to the substrate. Indices are on the axes of each space group's standard setting. Each crystal was relaxed beforehand in r²SCAN+rVV10 in VASP. The learned potential PET-MAD ranked its faces and endings, and with D3 chose the arrangement, and but for magnetic metals and some other magnets set the film's thinning and inner displacements and each slab's far face, which DFT holds as they are. r²SCAN+rVV10 in our DFT code (PAW, 480 eV, dipole correction) relaxed up to 6 Å on each side of the interface, and the same atoms of each slab alone, for up to three pairs of endings. The values are those of the pair with the highest work of separation less the cost of its two cuts, which is the potential's less what the bare slabs gain in DFT. Band edges are those of the unstrained bulk crystals in HSE06, plus any spin–orbit shift from r²SCAN in VASP, lined up by the atoms' potentials in each slab's middle, and followed to the interface along any field there.", "check_against_measurements": {"summary": "The valence offsets were compared with published measurements on 103 pairs, whatever face was measured, and the conduction offsets on 40, many of them derived from measured gaps. They were 0.91 and 0.93 eV off (root mean square). Half of the valence offsets were within 0.38 eV, but 19 missed by over 1 eV, and the worst by 3.9 eV. Sorted afterwards, those with a face that is said to be made neutral by a partly filled plane, or with a warning of a field, did no better than predicting no change, and those with a gap of over 6 eV were about 1.2 eV off. The work and the dipole are unchecked. About a fifth of the library was added after this comparison: most of its magnets, ordered alloys and semimetals, every crystal of over 24 atoms, and those with Pr, Nd or a noble gas.", "properties": {"valence offset": {"bar": "missed, with a mean error in a change of 0.92 eV, against a bar of 0.35 and 1.76 for predicting no change", "least_change_taken_as_resolved": "0.95 eV"}, "conduction offset": {"bar": "missed, with a mean error in a change of 0.70 eV, against a bar of 0.35 and 1.42 for predicting no change", "least_change_taken_as_resolved": "0.95 eV"}}}, "known_limit": "Our DFT code often warns that a k-mesh, which is shifted off Γ, lacks the crystal's symmetry. For 107 bulk crystals with that warning, the HSE06 gaps were within 0.1 eV of VASP's. Its effect on the slabs is untested.", "warnings": ["Nothing tests how far the two crystals would react in time, or whether this interface could be grown. Other faces, endings or oxygen contents can give very different values."], "caution": "Some of these results are doubtful; see the notes after them.", "substrate": {"formula": "TiPtSn", "space_group": "F-43m", "lattice_lengths_A": [6.178, 6.178, 6.178], "face": "(110)", "cells_in_the_ending": 1, "outer_planes_before_relaxing": "TiPtSn, TiPtSn at 2.2 Å", "on_the_relaxed_bare_face": "each element's outermost atom lies at a depth of 0.0 Å for Sn, 0.4 Å for Ti and 0.4 Å for Pt", "hse06_gap_eV": 1.21, "r2scan_rvv10_gap_without_spin_orbit_coupling_eV": 0.99, "spin_orbit_coupling_included": true, "bare_ionisation_energy_eV": 4.86, "bare_electron_affinity_eV": 3.65}, "film": {"formula": "ZrCoBi", "space_group": "F-43m", "lattice_lengths_A": [6.167, 6.167, 6.167], "face": "(110)", "cells_in_the_ending": 1, "outer_planes_before_relaxing": "ZrCoBi, ZrCoBi at 2.2 Å", "on_the_relaxed_bare_face": "each element's outermost atom lies at a depth of 0.0 Å for Bi, 0.4 Å for Zr and 0.4 Å for Co", "note": "The lattice lengths are the unstrained crystal's, and the bare levels the strained film's.", "hse06_gap_eV": 1.3, "r2scan_rvv10_gap_without_spin_orbit_coupling_eV": 1.14, "spin_orbit_coupling_included": true, "bare_ionisation_energy_eV": 4.5, "bare_electron_affinity_eV": 3.2}, "fit": "1 cell of ZrCoBi(110) on 1 of TiPtSn(110), with [1-10] along [1-10], in 27.0 Å² and 66 atoms; the film is strained by +0.2% and +0.2% in the plane and +0.0% along its normal", "values": {"valence_offset_eV": -0.54, "conduction_offset_eV": -0.45, "work_of_separation_J_per_m2": 3.87, "shortest_distance_across_A": 2.52, "interface_dipole_eV": -0.9, "alignment": "staggered (type II), with the lower conduction edge in ZrCoBi and the higher valence edge in TiPtSn"}, "standard_errors": {}, "definitions": {"valence_offset_eV": "The film's valence edge less the substrate's.", "conduction_offset_eV": "The film's conduction edge less the substrate's.", "work_of_separation_J_per_m2": "The energy to part the interface into two relaxed slabs, with the film still strained.", "shortest_distance_across_A": "The shortest distance between an atom of the substrate and one of the film.", "interface_dipole_eV": "How far joining raises the film's levels against the substrate's, from where a common vacuum level puts them."}, "search": ["the learned potential PET-MAD, with D3's dispersion, relaxed 32 placings, and has a work of separation of 3.91 J/m² for this one", "TiPtSn ends, before relaxing and in one cell of its face, in TiPtSn, TiPtSn at 2.2 Å", "ZrCoBi ends, before relaxing and in one cell of its face, in ZrCoBi, ZrCoBi at 2.2 Å"], "other_endings": [], "bonding": "shortest distance across 2.52 Å (Co–Ti, the film's atom first); contacts within 1.17 times their covalent radii and 0.7 Å of both atoms' shortest: Co–Ti 3.7 per nm² at 2.52 Å, Co–Sn 3.7 per nm² at 2.61 Å, Bi–Pt 3.7 per nm² at 2.75 Å, Zr–Pt 3.7 per nm² at 2.78 Å, Zr–Sn 7.4 per nm² at 3.06 Å, Bi–Ti 7.4 per nm² at 3.09 Å", "structure": {"cell_A": [[4.369, 0.0, 0.0], [0.0, 6.178, 0.0], [0.0, 0.0, 60.48]], "symbols": "Ti Pt Sn Ti Pt Sn Ti Pt Sn Ti Pt Sn Ti Pt Sn Ti Pt Sn Ti Pt Sn Ti Pt Sn Ti Pt Sn Ti Pt Sn Ti Pt Sn Zr Co Bi Zr Co Bi Zr Co Bi Zr Co Bi Zr Co Bi Zr Co Bi Zr Co Bi Zr Co Bi Zr Co Bi Zr Co Bi Zr Co Bi", "substrate_atoms": 33, "positions_from_the_learned_potential_A": [[0.0, 6.03, 7.53], [2.19, 4.55, 7.54], [0.0, 2.91, 7.18], [2.19, 3.08, 9.53], [4.37, 1.53, 9.57], [2.18, 0.02, 9.61], [0.0, 6.18, 11.77], [2.18, 4.63, 11.75], [4.37, 3.09, 11.75], [2.18, 3.09, 13.93], [4.37, 1.54, 13.93], [2.18, 0.0, 13.93], [0.0, 6.18, 16.11], [2.18, 4.63, 16.11], [0.0, 3.09, 16.11], [2.18, 3.09, 18.3], [0.0, 1.54, 18.3], [2.18, 0.0, 18.3], [0.0, 0.0, 20.48], [2.18, 4.63, 20.48], [0.0, 3.09, 20.48], [2.18, 3.09, 22.66], [0.0, 1.54, 22.66], [2.18, 0.0, 22.66], [0.0, 0.0, 24.84], [2.18, 4.64, 24.84], [4.37, 3.09, 24.84], [2.18, 3.1, 27.02], [4.37, 1.54, 27.01], [2.18, 0.02, 27.0], [4.37, 0.02, 29.21], [2.18, 4.61, 29.11], [4.37, 3.02, 29.22], [2.18, 2.91, 52.94], [4.36, 1.38, 52.87], [2.18, 5.98, 53.3], [4.37, 6.05, 50.98], [2.18, 4.44, 50.93], [4.37, 2.97, 50.83], [2.18, 2.92, 48.7], [4.37, 1.39, 48.7], [2.18, 6.01, 48.75], [4.37, 6.03, 46.56], [2.18, 4.48, 46.56], [0.0, 2.94, 46.56], [2.18, 2.94, 44.38], [4.37, 1.39, 44.38], [2.18, 6.03, 44.38], [4.37, 6.03, 42.2], [2.18, 4.48, 42.2], [0.0, 2.94, 42.2], [2.18, 2.94, 40.02], [4.37, 1.39, 40.02], [2.18, 6.03, 40.02], [4.37, 6.03, 37.84], [2.18, 4.48, 37.84], [0.0, 2.94, 37.84], [2.18, 2.95, 35.68], [4.37, 1.39, 35.68], [2.18, 6.04, 35.69], [4.37, 6.02, 33.54], [2.18, 4.49, 33.52], [4.37, 2.94, 33.51], [2.18, 2.97, 31.36], [4.37, 1.42, 31.29], [2.18, 6.12, 31.4]], "relaxed_positions_A": [[0.0, 6.03, 7.53], [2.19, 4.55, 7.54], [0.0, 2.91, 7.18], [2.19, 3.08, 9.53], [4.37, 1.53, 9.57], [2.18, 0.02, 9.61], [0.0, 6.18, 11.77], [2.18, 4.63, 11.75], [4.37, 3.09, 11.75], [2.18, 3.09, 13.93], [4.37, 1.54, 13.93], [2.18, 0.0, 13.93], [0.0, 6.18, 16.11], [2.18, 4.63, 16.11], [0.0, 3.09, 16.11], [2.18, 3.09, 18.3], [0.0, 1.54, 18.3], [2.18, 0.0, 18.3], [0.0, 0.0, 20.48], [2.18, 4.63, 20.48], [0.0, 3.09, 20.48], [2.18, 3.09, 22.66], [0.0, 1.54, 22.66], [2.18, 0.0, 22.66], [-0.0, -0.0, 24.84], [2.18, 4.63, 24.83], [4.37, 3.09, 24.84], [2.18, 3.08, 27.02], [4.37, 1.54, 27.01], [2.18, 0.01, 27.0], [4.37, 0.01, 29.22], [2.18, 4.6, 29.13], [4.37, 3.01, 29.23], [2.18, 2.92, 52.99], [4.36, 1.39, 52.92], [2.18, 5.99, 53.35], [4.37, 6.06, 51.03], [2.18, 4.46, 50.98], [4.36, 2.98, 50.89], [2.18, 2.94, 48.76], [4.37, 1.41, 48.76], [2.18, 6.03, 48.81], [4.37, 6.04, 46.61], [2.18, 4.5, 46.61], [-0.0, 2.96, 46.61], [2.18, 2.95, 44.43], [4.37, 1.41, 44.43], [2.18, 6.04, 44.43], [4.37, 6.04, 42.26], [2.18, 4.5, 42.25], [-0.0, 2.96, 42.25], [2.18, 2.95, 40.08], [4.37, 1.41, 40.07], [2.18, 6.04, 40.07], [4.37, 6.04, 37.9], [2.18, 4.5, 37.89], [-0.0, 2.96, 37.89], [2.18, 2.96, 35.72], [4.37, 1.41, 35.71], [2.18, 6.05, 35.73], [4.37, 6.04, 33.56], [2.18, 4.51, 33.55], [4.37, 2.96, 33.53], [2.18, 2.97, 31.38], [4.37, 1.43, 31.3], [2.18, 6.12, 31.41]], "largest_force_eV_per_A": 0.019}, "notes_on_the_results": {"warnings": ["Alone, the slab of TiPtSn has states deep in its gap, as a face that isn't fully reconstructed does. Its bare levels, the dipole and the work may therefore be far from a real surface's, and so may the line-up where the crystals hardly bond.", "Alone, the slab of ZrCoBi has states deep in its gap, as a face that isn't fully reconstructed does. Its bare levels, the dipole and the work may therefore be far from a real surface's, and so may the line-up where the crystals hardly bond."]}, "run_times": ["structure search with the learned potential PET-MAD and D3 (66 atoms): 104 s on 16 vCPUs (Intel Xeon).", "r²SCAN+rVV10 potentials and edges of a bulk crystal in our DFT code, 2 runs (3 atoms): 5 to 6 s each on 16 vCPUs (AMD EPYC).", "HSE06 band edges of a bulk crystal in our DFT code, 2 runs (3 atoms): 8 to 12 s each on 16 vCPUs (AMD EPYC, Intel Xeon).", "r²SCAN+rVV10 relaxation of a slab in our DFT code, 3 runs (33 to 66 atoms): 67 to 239 s each on 16 vCPUs (AMD EPYC, Intel Xeon).", "r²SCAN+rVV10 single point of a slab in our DFT code, 3 runs (33 to 66 atoms): 24 to 366 s each on 16 vCPUs (AMD EPYC, Intel Xeon)."]}